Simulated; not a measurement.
{"formula": "Zr2NiCu3Si4", "space_group": "P-4m2", "property": "plasma frequency and Fermi velocity", "method": {"name": "r²SCAN", "program": "The DFT code and BoltzTraP2 26.3.1", "known_error": "In our tests on 28 metals, its plasma frequencies missed the measured ones by 13% in the median and were mostly too high, most of all in the magnets Fe and FeSn, at 1.7 and 2.6 times the measured."}, "notes": ["BoltzTraP2 interpolated the bands from 355 irreducible k-points. The sums over the Fermi surface are at 300 K, without spin–orbit coupling. The plasma frequency is Drude's, unscreened. All electrons are taken to have one mean free path λ, which isn't calculated. Correlations that make electrons heavier are left out."], "structure": {"cell": {"a": 3.744, "c": 10.022}, "sites": [["Zr", "2g", 0, 0.5, 0.2474], ["Ni", "1a", 0, 0, 0], ["Cu", "1b", 0.5, 0.5, 0], ["Cu", "1c", 0.5, 0.5, 0.5], ["Cu", "1d", 0, 0, 0.5], ["Si", "2g", 0, 0.5, 0.6405], ["Si", "2g", 0, 0.5, 0.87]], "relaxed_in": "r²SCAN", "starting_structure": "a guess, made by putting other elements into another crystal's structure, and relaxing or resizing it with learned potentials"}, "values": {"plasma_frequency_eV": 4.45, "rms_fermi_velocity_1e5_m_per_s": 6.83, "resistivity_times_mean_free_path_1e-16_ohm_m2": 17.3, "lowest_plasma_frequency_eV": 4.44, "highest_plasma_frequency_eV": 4.45, "resistivity_times_mean_free_path_along_best_axis_1e-16_ohm_m2": 17.2, "resistivity_times_mean_free_path_along_worst_axis_1e-16_ohm_m2": 17.7}, "ground_state": {"method": "r²SCAN", "program": "dft", "energy_above_hull_meV_per_atom": 0, "magnetic_order": "none"}, "notes_on_the_results": {"notes": ["The plasma frequency is 4.44 eV in the ab plane and 4.45 along c, with a root mean square of 4.45. On their own k-mesh, these sums have 0.23 states per eV and atom at the Fermi level.", "The resistivity times λ is 17.2 × 10⁻¹⁶ Ω m² in the ab plane and 17.7 along c, with a harmonic mean of 17.3."]}, "run_times": {"this_property": ["r²SCAN single point with band energies (10 atoms, 324 k-points, bands at 60 k-points): 22 s on 4 vCPUs (AMD EPYC).", "r²SCAN single point with band energies, 4 runs (10 atoms, 324 k-points): from 11 s (bands at 164 k-points) to 18 s (bands at 320 k-points) on 16 vCPUs (AMD EPYC), summing to 58 s.", "BoltzTraP2, band interpolation and Boltzmann transport, 3 runs (10 atoms): from 4 s (3 bands, 60 irreducible k-points) to 6 s (4 bands, 355 irreducible k-points) on 4 vCPUs (AMD EPYC), summing to 15 s.", "Together these used 18 vCPU-minutes."]}}